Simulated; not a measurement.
{"series": "OH replaced by X (1.9 per nm², or 1/2 for each (1×1) cell of the unreconstructed face), on hydroxylated monoclinic ZrO₂(001), with 7.5 bridging OH per nm²", "what_changes": "the halogen X", "about": "These values are gathered from the members' own records, and the series may have further members that aren't given here. A pair of members is compared in the methods that have both. The methods disagree on it if two put it in opposite orders, each by more than any stated margin, and it's otherwise too close to tell if one is within that margin. Signs are counted likewise. A percentage is null where the mean size is within the margin. Agreement between methods doesn't show that they're right.", "quantities": [{"quantity": "the mean energy of OH(surface) + HX(g) → X(surface) + H₂O(g), in eV", "methods_and_checks": ["r²SCAN+rVV10, on the lowest structures that a search on learned potentials and DFT's relaxations found. A mean or a change counts from the starting surface. RPBE, rev-vdW-DF2 and HSE06 are single points on the r²SCAN+rVV10 structures and lattice, and of those only rev-vdW-DF2 has dispersion. The cell keeps the untreated lattice, so a modified layer can be strained. Energies have no zero-point, thermal or spin–orbit terms, and none is a barrier. These values haven't been checked against measurements."], "members": [{"member": "F", "note": "The added atoms lie on the surface, and break none of its back bonds.", "r²SCAN+rVV10": -0.49, "RPBE": -0.58, "rev-vdW-DF2": -0.46, "HSE06": -0.51}, {"member": "Cl", "note": "The added atoms lie on the surface, and break none of its back bonds.", "r²SCAN+rVV10": 0.0, "RPBE": 0.05, "rev-vdW-DF2": 0.01, "HSE06": 0.0}, {"member": "Br", "note": "The added atoms lie on the surface, and break none of its back bonds.", "r²SCAN+rVV10": -0.04, "RPBE": -0.09, "rev-vdW-DF2": -0.03, "HSE06": -0.03}], "agreement": {"margin": 0.03, "all methods": {"on_each_member's_sign": {"agree": 1, "disagree": 0, "too_close_to_tell": 2}, "on_each_pair's_order": {"agree": 2, "disagree": 0, "too_close_to_tell": 1}}, "RPBE against r²SCAN+rVV10": {"on_each_member's_sign": {"agree": 2, "disagree": 0, "too_close_to_tell": 1}, "on_each_pair's_order": {"agree": 3, "disagree": 0}, "mean_difference": -0.03, "mean_absolute_difference_as_percent_of_the_mean_size": 35.8, "mean_absolute_difference_in_changes_between_members_as_percent_of_their_mean_size": 28.6}, "rev-vdW-DF2 against r²SCAN+rVV10": {"on_each_member's_sign": {"agree": 1, "disagree": 0, "too_close_to_tell": 2}, "on_each_pair's_order": {"agree": 3, "disagree": 0}, "mean_difference": 0.0167, "mean_absolute_difference_as_percent_of_the_mean_size": 9.4, "mean_absolute_difference_in_changes_between_members_as_percent_of_their_mean_size": 4.1}, "HSE06 against r²SCAN+rVV10": {"on_each_member's_sign": {"agree": 1, "disagree": 0, "too_close_to_tell": 2}, "on_each_pair's_order": {"agree": 2, "disagree": 0, "too_close_to_tell": 1}, "mean_difference": -0.00333, "mean_absolute_difference_as_percent_of_the_mean_size": 5.7, "mean_absolute_difference_in_changes_between_members_as_percent_of_their_mean_size": 6.1}}}, {"quantity": "the rise of the vacuum level over the slab's inside, in eV", "methods_and_checks": ["r²SCAN+rVV10, on the lowest structures that a search on learned potentials and DFT's relaxations found. A mean or a change counts from the starting surface. RPBE, rev-vdW-DF2 and HSE06 are single points on the r²SCAN+rVV10 structures and lattice, and of those only rev-vdW-DF2 has dispersion. The cell keeps the untreated lattice, so a modified layer can be strained. Energies have no zero-point, thermal or spin–orbit terms, and none is a barrier. These values haven't been checked against measurements."], "members": [{"member": "F", "r²SCAN+rVV10": 0.3, "RPBE": 0.29, "rev-vdW-DF2": 0.29, "HSE06": 0.31}, {"member": "Cl", "r²SCAN+rVV10": 0.65, "RPBE": 0.64, "rev-vdW-DF2": 0.62, "HSE06": 0.65}, {"member": "Br", "r²SCAN+rVV10": 0.62, "RPBE": 0.62, "rev-vdW-DF2": 0.57, "HSE06": 0.61}], "agreement": {"margin": 0.03, "all methods": {"on_each_member's_sign": {"agree": 3, "disagree": 0}, "on_each_pair's_order": {"agree": 2, "disagree": 0, "too_close_to_tell": 1}}, "RPBE against r²SCAN+rVV10": {"on_each_member's_sign": {"agree": 3, "disagree": 0}, "on_each_pair's_order": {"agree": 2, "disagree": 0, "too_close_to_tell": 1}, "mean_difference": -0.00667, "mean_absolute_difference_as_percent_of_the_mean_size": 1.3, "mean_absolute_difference_in_changes_between_members_as_percent_of_their_mean_size": 2.9}, "rev-vdW-DF2 against r²SCAN+rVV10": {"on_each_member's_sign": {"agree": 3, "disagree": 0}, "on_each_pair's_order": {"agree": 2, "disagree": 0, "too_close_to_tell": 1}, "mean_difference": -0.03, "mean_absolute_difference_as_percent_of_the_mean_size": 5.7, "mean_absolute_difference_in_changes_between_members_as_percent_of_their_mean_size": 11.4}, "HSE06 against r²SCAN+rVV10": {"on_each_member's_sign": {"agree": 3, "disagree": 0}, "on_each_pair's_order": {"agree": 2, "disagree": 0, "too_close_to_tell": 1}, "mean_difference": 0.0, "mean_absolute_difference_as_percent_of_the_mean_size": 1.3, "mean_absolute_difference_in_changes_between_members_as_percent_of_their_mean_size": 5.7}}}]}